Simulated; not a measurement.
{"material": "P6₃/mmc BN(0001) on P-3m1 SnS₂(0001)", "family": "junctions of semiconductors and insulators", "design": {"substrate": "SnS2", "film": "BN", "fit": 1}, "method": "One abrupt interface between two stoichiometric slabs in vacuum, at 0 K, with the film strained to the substrate. Indices are on the axes of each space group's standard setting. Each crystal was relaxed beforehand in r²SCAN+rVV10 in VASP. The learned potential PET-MAD ranked its faces and endings, and with D3 chose the arrangement, and but for magnetic metals and some other magnets set the film's thinning and inner displacements and each slab's far face, which DFT holds as they are. r²SCAN+rVV10 in our DFT code (PAW, 480 eV, dipole correction) relaxed up to 6 Å on each side of the interface, and the same atoms of each slab alone, for up to three pairs of endings. The values are those of the pair with the highest work of separation less the cost of its two cuts, which is the potential's less what the bare slabs gain in DFT. Band edges are those of the unstrained bulk crystals in HSE06, plus any spin–orbit shift from r²SCAN in VASP, lined up by the atoms' potentials in each slab's middle, and followed to the interface along any field there.", "check_against_measurements": {"summary": "The valence offsets were compared with published measurements on 103 pairs, whatever face was measured, and the conduction offsets on 40, many of them derived from measured gaps. They were 0.91 and 0.93 eV off (root mean square). Half of the valence offsets were within 0.38 eV, but 19 missed by over 1 eV, and the worst by 3.9 eV. Sorted afterwards, those with a face that is said to be made neutral by a partly filled plane, or with a warning of a field, did no better than predicting no change, and those with a gap of over 6 eV were about 1.2 eV off. The work and the dipole are unchecked. About a fifth of the library was added after this comparison: most of its magnets, ordered alloys and semimetals, every crystal of over 24 atoms, and those with Pr, Nd or a noble gas.", "properties": {"valence offset": {"bar": "missed, with a mean error in a change of 0.92 eV, against a bar of 0.35 and 1.76 for predicting no change", "least_change_taken_as_resolved": "0.95 eV"}, "conduction offset": {"bar": "missed, with a mean error in a change of 0.70 eV, against a bar of 0.35 and 1.42 for predicting no change", "least_change_taken_as_resolved": "0.95 eV"}}}, "warnings": ["Nothing tests how far the two crystals would react in time, or whether this interface could be grown. Other faces, endings or oxygen contents can give very different values."], "substrate": {"formula": "SnS2", "space_group": "P-3m1", "lattice_lengths_A": [3.664, 3.664, 5.928], "face": "(0001)", "cells_in_the_ending": 1, "outer_planes_before_relaxing": "S, Sn at 1.5 Å, S at 2.9 Å", "on_the_relaxed_bare_face": "each element's outermost atom lies at a depth of 0.0 Å for S and 1.5 Å for Sn", "hse06_gap_eV": 2.28, "r2scan_rvv10_gap_without_spin_orbit_coupling_eV": 1.69, "spin_orbit_coupling_included": true, "bare_ionisation_energy_eV": 7.31, "bare_electron_affinity_eV": 5.03}, "film": {"formula": "BN", "space_group": "P6_3/mmc", "lattice_lengths_A": [2.502, 2.502, 6.471], "face": "(0001)", "cells_in_the_ending": 1, "outer_planes_before_relaxing": "BN, BN at 3.2 Å", "on_the_relaxed_bare_face": "each element's outermost atom lies at a depth of 0.0 Å for N and 0.0 Å for B", "note": "The lattice lengths are the unstrained crystal's, and the bare levels the strained film's.", "hse06_gap_eV": 5.52, "r2scan_rvv10_gap_without_spin_orbit_coupling_eV": 4.72, "spin_orbit_coupling_included": false, "bare_ionisation_energy_eV": 6.32, "bare_electron_affinity_eV": 0.8}, "fit": "9 cells of BN(0001) on 4 of SnS₂(0001), with [1-210] along [11-20], in 46.5 Å² and 156 atoms; the film is strained by −2.4% and −2.4% in the plane and −1.5% along its normal", "values": {"valence_offset_eV": 0.83, "conduction_offset_eV": 4.06, "work_of_separation_J_per_m2": 0.3, "shortest_distance_across_A": 3.33, "interface_dipole_eV": -0.17, "alignment": "staggered (type II), with the lower conduction edge in SnS₂ and the higher valence edge in BN"}, "standard_errors": {}, "definitions": {"valence_offset_eV": "The film's valence edge less the substrate's.", "conduction_offset_eV": "The film's conduction edge less the substrate's.", "work_of_separation_J_per_m2": "The energy to part the interface into two relaxed slabs, with the film still strained.", "shortest_distance_across_A": "The shortest distance between an atom of the substrate and one of the film.", "interface_dipole_eV": "How far joining raises the film's levels against the substrate's, from where a common vacuum level puts them."}, "search": ["the learned potential PET-MAD, with D3's dispersion, relaxed 32 placings, and has a work of separation of 0.41 J/m² for this one", "SnS₂ ends, before relaxing and in one cell of its face, in S, Sn at 1.5 Å, S at 2.9 Å", "BN ends, before relaxing and in one cell of its face, in BN, BN at 3.2 Å"], "other_endings": [], "bonding": "shortest distance across 3.33 Å (B–S, the film's atom first); contacts within 1.17 times their covalent radii and 0.7 Å of both atoms' shortest: none", "structure": {"cell_A": [[7.328, 0.0, 0.0], [-3.664, 6.346, 0.0], [0.0, 0.0, 53.76]], "symbols": "S Sn S S Sn S S Sn S S Sn S S Sn S S Sn S S Sn S S Sn S S Sn S S Sn S S Sn S S Sn S S Sn S S Sn S S Sn S S Sn S B N B N B N B N B N B N B N B N B N B N B N B N B N B N B N B N B N B N B N B N B N B N B N B N B N B N B N B N B N B N B N B N B N B N B N B N B N B N B N B N B N B N B N B N B N B N B N B N B N B N B N B N B N B N", "substrate_atoms": 48, "positions_from_the_learned_potential_A": [[1.83, 1.06, 6.77], [0.0, 0.0, 8.23], [-0.0, 2.12, 9.7], [1.83, 1.06, 12.69], [0.0, 0.0, 14.16], [0.0, 2.12, 15.62], [1.83, 1.06, 18.62], [0.0, 0.0, 20.08], [0.0, 2.12, 21.55], [1.82, 1.05, 24.52], [3.65, 6.34, 25.96], [-0.01, 2.1, 27.45], [0.0, 4.23, 6.77], [-1.83, 3.18, 8.23], [-1.83, 5.29, 9.7], [0.0, 4.23, 12.69], [-1.83, 3.17, 14.16], [-1.83, 5.29, 15.62], [0.0, 4.23, 18.62], [-1.83, 3.17, 20.08], [-1.83, 5.29, 21.55], [-0.01, 4.22, 24.52], [5.49, 3.17, 25.97], [-1.85, 5.28, 27.45], [5.5, 1.06, 6.77], [3.67, 0.0, 8.23], [3.66, 2.12, 9.7], [5.5, 1.06, 12.69], [3.66, 0.0, 14.16], [3.66, 2.12, 15.62], [5.5, 1.06, 18.62], [3.66, 0.0, 20.08], [3.66, 2.12, 21.55], [5.49, 1.05, 24.52], [-0.01, 6.34, 25.97], [3.65, 2.11, 27.45], [3.67, 4.23, 6.77], [1.83, 3.18, 8.23], [1.83, 5.29, 9.7], [3.66, 4.23, 12.69], [1.83, 3.17, 14.16], [1.83, 5.29, 15.62], [3.66, 4.23, 18.62], [1.83, 3.17, 20.08], [1.83, 5.29, 21.55], [3.65, 4.22, 24.52], [1.82, 3.17, 25.97], [1.82, 5.29, 27.44], [4.85, 0.33, 46.99], [1.19, 5.27, 46.99], [1.19, 5.24, 43.71], [4.85, 0.3, 43.71], [4.85, 0.32, 40.43], [1.18, 5.25, 40.43], [1.18, 5.25, 37.24], [4.85, 0.32, 37.24], [4.85, 0.32, 33.97], [1.18, 5.25, 33.97], [1.21, 5.26, 30.71], [4.87, 0.32, 30.72], [-1.26, 2.45, 46.99], [6.07, 1.04, 46.99], [6.07, 1.01, 43.71], [-1.26, 2.42, 43.71], [-1.26, 2.43, 40.43], [6.07, 1.02, 40.43], [6.07, 1.02, 37.24], [-1.26, 2.43, 37.24], [-1.26, 2.43, 33.97], [6.07, 1.02, 33.97], [6.09, 1.03, 30.7], [-1.24, 2.44, 30.73], [-0.04, 4.56, 46.99], [-0.04, 3.15, 46.99], [-0.04, 3.12, 43.71], [-0.04, 4.53, 43.71], [-0.04, 4.55, 40.43], [-0.04, 3.14, 40.43], [-0.04, 3.14, 37.24], [-0.04, 4.55, 37.24], [-0.04, 4.55, 33.97], [-0.04, 3.14, 33.97], [-0.02, 3.14, 30.71], [-0.02, 4.55, 30.71], [-0.04, 0.33, 46.99], [3.63, 5.27, 46.99], [3.63, 5.24, 43.71], [-0.04, 0.3, 43.71], [-0.04, 0.32, 40.43], [3.63, 5.25, 40.43], [3.63, 5.25, 37.24], [-0.04, 0.32, 37.24], [-0.04, 0.32, 33.97], [3.63, 5.25, 33.98], [3.65, 5.26, 30.73], [-0.02, 0.32, 30.69], [1.19, 2.45, 46.99], [1.19, 1.04, 46.99], [1.19, 1.01, 43.71], [1.19, 2.42, 43.71], [1.18, 2.43, 40.43], [1.18, 1.02, 40.43], [1.18, 1.02, 37.24], [1.18, 2.43, 37.24], [1.18, 2.43, 33.97], [1.18, 1.02, 33.97], [1.21, 1.03, 30.7], [1.21, 2.44, 30.73], [2.41, 4.56, 46.99], [2.41, 3.15, 46.99], [2.41, 3.12, 43.71], [2.41, 4.53, 43.71], [2.41, 4.55, 40.43], [2.41, 3.14, 40.43], [2.41, 3.14, 37.24], [2.41, 4.55, 37.24], [2.41, 4.55, 33.97], [2.41, 3.14, 33.98], [2.43, 3.14, 30.76], [2.43, 4.55, 30.76], [2.41, 0.33, 46.99], [-1.26, 5.27, 46.99], [-1.26, 5.24, 43.71], [2.41, 0.3, 43.71], [2.41, 0.32, 40.43], [-1.26, 5.25, 40.43], [-1.26, 5.25, 37.24], [2.41, 0.32, 37.24], [2.41, 0.32, 33.97], [-1.26, 5.25, 33.97], [-1.24, 5.26, 30.72], [2.43, 0.32, 30.72], [3.63, 2.45, 46.99], [3.63, 1.04, 46.99], [3.63, 1.01, 43.71], [3.63, 2.42, 43.71], [3.63, 2.43, 40.43], [3.63, 1.02, 40.43], [3.63, 1.02, 37.24], [3.63, 2.43, 37.24], [3.63, 2.43, 33.97], [3.63, 1.02, 33.98], [3.65, 1.03, 30.74], [3.65, 2.44, 30.8], [-2.48, 4.56, 46.99], [4.85, 3.15, 46.99], [4.85, 3.12, 43.71], [-2.48, 4.53, 43.71], [-2.48, 4.55, 40.43], [4.85, 3.14, 40.43], [4.85, 3.14, 37.24], [-2.48, 4.55, 37.24], [-2.48, 4.55, 33.97], [4.85, 3.14, 33.98], [4.87, 3.14, 30.76], [-2.46, 4.55, 30.76]], "relaxed_positions_A": [[1.83, 1.06, 6.77], [0.0, 0.0, 8.23], [-0.0, 2.12, 9.7], [1.83, 1.06, 12.69], [0.0, 0.0, 14.16], [0.0, 2.12, 15.62], [1.83, 1.06, 18.62], [0.0, 0.0, 20.08], [0.0, 2.12, 21.55], [1.83, 1.06, 24.52], [3.66, 6.34, 25.98], [-0.0, 2.11, 27.44], [0.0, 4.23, 6.77], [-1.83, 3.18, 8.23], [-1.83, 5.29, 9.7], [0.0, 4.23, 12.69], [-1.83, 3.17, 14.16], [-1.83, 5.29, 15.62], [0.0, 4.23, 18.62], [-1.83, 3.17, 20.08], [-1.83, 5.29, 21.55], [-0.0, 4.23, 24.52], [5.49, 3.17, 25.98], [-1.84, 5.29, 27.44], [5.5, 1.06, 6.77], [3.67, 0.0, 8.23], [3.66, 2.12, 9.7], [5.5, 1.06, 12.69], [3.66, 0.0, 14.16], [3.66, 2.12, 15.62], [5.5, 1.06, 18.62], [3.66, 0.0, 20.08], [3.66, 2.12, 21.55], [5.49, 1.06, 24.52], [-0.0, 6.34, 25.98], [3.66, 2.11, 27.45], [3.67, 4.23, 6.77], [1.83, 3.18, 8.23], [1.83, 5.29, 9.7], [3.66, 4.23, 12.69], [1.83, 3.17, 14.16], [1.83, 5.29, 15.62], [3.66, 4.23, 18.62], [1.83, 3.17, 20.08], [1.83, 5.29, 21.55], [3.66, 4.23, 24.52], [1.83, 3.17, 25.98], [1.83, 5.29, 27.44], [4.85, 0.33, 47.02], [1.19, 5.27, 47.02], [1.19, 5.24, 43.74], [4.85, 0.31, 43.74], [4.85, 0.32, 40.46], [1.19, 5.25, 40.46], [1.19, 5.25, 37.27], [4.85, 0.32, 37.27], [4.85, 0.32, 34.0], [1.18, 5.25, 34.0], [1.21, 5.26, 30.72], [4.87, 0.33, 30.72], [-1.26, 2.45, 47.02], [6.07, 1.04, 47.02], [6.07, 1.01, 43.74], [-1.26, 2.42, 43.74], [-1.26, 2.43, 40.46], [6.07, 1.02, 40.46], [6.07, 1.02, 37.27], [-1.26, 2.43, 37.27], [-1.26, 2.43, 33.99], [6.07, 1.02, 33.99], [6.09, 1.03, 30.71], [-1.23, 2.44, 30.73], [-0.03, 4.57, 47.02], [-0.03, 3.16, 47.02], [-0.03, 3.13, 43.74], [-0.03, 4.54, 43.74], [-0.04, 4.55, 40.46], [-0.04, 3.14, 40.46], [-0.04, 3.14, 37.27], [-0.04, 4.55, 37.27], [-0.04, 4.55, 34.0], [-0.04, 3.14, 33.99], [-0.01, 3.15, 30.71], [-0.01, 4.56, 30.7], [-0.03, 0.33, 47.02], [3.63, 5.27, 47.02], [3.63, 5.24, 43.74], [-0.03, 0.31, 43.74], [-0.04, 0.32, 40.46], [3.63, 5.25, 40.46], [3.63, 5.25, 37.27], [-0.04, 0.32, 37.27], [-0.04, 0.32, 33.99], [3.63, 5.25, 34.0], [3.65, 5.26, 30.74], [-0.01, 0.32, 30.68], [1.19, 2.45, 47.02], [1.19, 1.04, 47.02], [1.19, 1.01, 43.74], [1.19, 2.42, 43.74], [1.19, 2.43, 40.46], [1.19, 1.02, 40.46], [1.19, 1.02, 37.27], [1.19, 2.43, 37.27], [1.18, 2.43, 33.99], [1.18, 1.02, 33.99], [1.21, 1.03, 30.71], [1.21, 2.44, 30.73], [2.41, 4.57, 47.02], [2.41, 3.16, 47.02], [2.41, 3.13, 43.74], [2.41, 4.54, 43.74], [2.41, 4.55, 40.46], [2.41, 3.14, 40.46], [2.41, 3.14, 37.27], [2.41, 4.55, 37.27], [2.41, 4.55, 34.0], [2.41, 3.14, 34.0], [2.43, 3.15, 30.78], [2.43, 4.56, 30.77], [2.41, 0.33, 47.02], [-1.26, 5.27, 47.02], [-1.26, 5.24, 43.74], [2.41, 0.31, 43.74], [2.41, 0.32, 40.46], [-1.26, 5.25, 40.46], [-1.26, 5.25, 37.27], [2.41, 0.32, 37.27], [2.41, 0.32, 34.0], [-1.26, 5.25, 34.0], [-1.24, 5.26, 30.72], [2.43, 0.33, 30.72], [3.63, 2.45, 47.02], [3.63, 1.04, 47.02], [3.63, 1.01, 43.74], [3.63, 2.42, 43.74], [3.63, 2.43, 40.46], [3.63, 1.02, 40.46], [3.63, 1.02, 37.27], [3.63, 2.43, 37.27], [3.63, 2.43, 34.0], [3.63, 1.02, 34.0], [3.65, 1.03, 30.75], [3.65, 2.44, 30.82], [-2.48, 4.57, 47.02], [4.85, 3.16, 47.02], [4.85, 3.13, 43.74], [-2.48, 4.54, 43.74], [-2.48, 4.55, 40.46], [4.85, 3.14, 40.46], [4.85, 3.14, 37.27], [-2.48, 4.55, 37.27], [-2.48, 4.55, 34.0], [4.85, 3.14, 34.0], [4.87, 3.14, 30.78], [-2.46, 4.56, 30.77]], "largest_force_eV_per_A": 0.014}, "run_times": ["structure search with the learned potential PET-MAD and D3 (156 atoms): 465 s on 16 vCPUs (AMD EPYC).", "r²SCAN+rVV10 potentials and edges of a bulk crystal in our DFT code, 2 runs (3 to 4 atoms): 3 to 4 s each on 16 vCPUs (AMD EPYC).", "HSE06 band edges of a bulk crystal in our DFT code, 2 runs (3 to 4 atoms): 4 to 7 s each on 16 vCPUs (AMD EPYC, Intel Xeon).", "r²SCAN+rVV10 relaxation of a slab in our DFT code, 3 runs (48 to 156 atoms): 49 to 701 s each on 16 vCPUs (AMD EPYC).", "r²SCAN+rVV10 single point of a slab in our DFT code, 3 runs (48 to 156 atoms): 27 to 149 s each on 16 vCPUs (AMD EPYC)."]}